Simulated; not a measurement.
{"property": "wetting of a surface by a metal: the energies of its first pseudomorphic layers", "metal": "Rh", "substrate": "monolayer MoS₂", "series": ["Whole layers on monolayer MoS₂, by the metal", "Whole layers of Rh, by the substrate"], "slab": "It's one free-standing layer. Its cell has 3 atoms.", "method": "Plane-wave PAW DFT, with a dipole correction, a 15×15 k-mesh and 0.15 eV of Gaussian smearing, from which the energies are extrapolated to none. r²SCAN+rVV10 (cutoff 450 eV) chose the structures. PBEsol (420 eV) and rev-vdW-DF2 (420 eV) relaxed those again wherever they give a value, with no wider search. Each of these has its own lattice constant. In the DFT code each final energy had a search for lower electronic states with collinear spins, which doesn't try every magnetic order. There is no spin–orbit, zero-point or thermal term, and no vibrations were calculated. The free atom is in each method's lowest state, which needn't be the real atom's.", "search": "Each layer has one atom in the face's smallest cell. It was relaxed from several symmetric places on each of the lowest stacks so far. Each method then relaxed the best again from a shifted start with no symmetry, while the other places may be saddles. Structures in which the metal tears the sheet weren't searched for, and can lie lower. The face's smallest cell allows nothing with a longer period, such as a slightly denser or looser layer, a dislocation, a ripple, or an alloy or antiferromagnetic order within a layer, any of which could lie lower. The clean face is unreconstructed too, which favours wetting where the real one reconstructs.", "definitions": "A layer's energy is the best stack's with it less the best without it, for each atom, over the unstrained bulk metal. If the first is negative, a whole layer is lower than large islands on this bare surface, so the metal wets it in equilibrium. If it's positive, this pseudomorphic layer alone doesn't wet.", "known_errors": "This method missed our own mark against measurements. In r²SCAN+rVV10 the first layer's sign gave the observed growth in 29 of 35 pairs, and wrongly said 'wets' in 1 and 'does not wet' in 5, while guessing that metals alone are wetted gets 29. Most of the latter misses are cobalt's. Real growth needn't be in equilibrium, and no nitride or carbide was among those pairs. On twelve of their own faces, metals' layers, which should be zero, were within 0.04 eV of it (about 1% of their cohesive energies). The smallest cell can hold a layer that isn't stable. ", "layers'_energies_over_the_bulk_metal_eV": {"layer 1": {"r²SCAN+rVV10": 1.8, "PBEsol": 1.72, "rev-vdW-DF2": 1.79}, "layer 2": {"r²SCAN+rVV10": 0.86, "PBEsol": 1.16, "rev-vdW-DF2": 0.92}, "layer 3": {"r²SCAN+rVV10": 0.56, "PBEsol": 0.41, "rev-vdW-DF2": 0.5}}, "agreement_on_the_sign": {"layer 1": "all 3 methods agree", "layer 2": "all 3 methods agree", "layer 3": "all 3 methods agree"}, "first_layer's_change_of_the_surface_energy_J_per_m2": {"r²SCAN+rVV10": 3.3, "PBEsol": 3.22, "rev-vdW-DF2": 3.29}, "first_layer's_binding_against_free_atoms_eV": {"r²SCAN+rVV10": 3.99, "PBEsol": 4.96, "rev-vdW-DF2": 4.32}, "free_atom's_unpaired_electrons": {"r²SCAN+rVV10": 3.0, "PBEsol": 3.0, "rev-vdW-DF2": 3.0}, "bulk_metal_cohesive_energy_eV": {"r²SCAN+rVV10": 5.79, "PBEsol": 6.68, "rev-vdW-DF2": 6.11}, "in_r²SCAN+rVV10": {"surface_cell_ang": [[3.172, 0.0], [1.586, 2.747]], "bulk_metal": "fcc, with a = 3.788 Å", "principal_strains_of_the_layers_percent": {"against its own fcc (111)": [18.4, 18.4]}, "clean_slab": {"highest_filled_and_lowest_empty_level_on_the_mesh_from_the_vacuum_eV": [-6.16, -4.39]}, "with 1 layer": {"neighbours_beneath_from_the_first_layer_up": ["3 S at 2.24 Å, and straight above Mo at a depth of 2.88 Å"], "top_layer's_other_places_over_this_one_eV": {"1 S at 2.17 Å, and straight above S at a depth of 2.17 Å": 0.35, "3 S at 2.32 Å": 0.48}, "bader_charges_from_the_first_layer_up_e": [0.09], "Hirshfeld_moments_from_the_first_layer_up_muB": [0.36], "top_layer's_d_band_centre_within_-10_to_8_eV_of_the_Fermi_level_eV": -1.95, "work_function_eV": 5.16, "atoms_ang": ["S 1.586 0.916 2.028", "Mo 0.000 0.000 3.579", "S 1.586 0.916 5.156", "Rh 4.759 2.747 6.454"]}, "with 2 layers": {"neighbours_beneath_from_the_first_layer_up": ["1 S at 2.32 Å, and straight above S at a depth of 2.32 Å", "3 Rh at 2.58 Å"], "bader_charges_from_the_first_layer_up_e": [0.11, -0.03], "Hirshfeld_moments_from_the_first_layer_up_muB": [1.34, 1.64], "top_layer's_d_band_centre_within_-10_to_8_eV_of_the_Fermi_level_eV": -1.65, "work_function_eV": 4.51, "atoms_ang": ["S 1.586 0.916 1.988", "Mo 0.000 0.000 3.541", "S 1.586 0.916 5.111", "Rh 1.586 0.916 7.434", "Rh 3.172 1.832 9.247"]}, "with 3 layers": {"neighbours_beneath_from_the_first_layer_up": ["3 S at 2.27 Å, and straight above Mo at a depth of 2.92 Å", "3 Rh at 2.73 Å", "3 Rh at 2.58 Å, and straight above Rh at a depth of 3.84 Å"], "bader_charges_from_the_first_layer_up_e": [0.14, 0.01, -0.03], "Hirshfeld_moments_from_the_first_layer_up_muB": [0.03, 1.21, 1.48], "top_layer's_d_band_centre_within_-10_to_8_eV_of_the_Fermi_level_eV": -1.6, "work_function_eV": 4.57, "atoms_ang": ["S 1.428 0.824 2.017", "Mo -0.159 -0.092 3.574", "S 1.428 0.824 5.146", "Rh 4.600 2.656 6.495", "Rh 7.772 4.487 8.517", "Rh 9.359 5.403 10.331"]}}, "run_times": ["r²SCAN+rVV10 scan of a sheet's lattice constant in the DFT code (3 atoms): 13 s on 8 vCPUs (AMD EPYC).", "r²SCAN+rVV10 relaxation of a clean slab (3 atoms): 16 s on 16 vCPUs (AMD EPYC).", "r²SCAN+rVV10 relaxation of whole layers, with the search for lower states, in the DFT code, 35 runs (4 to 6 atoms): 23 to 632 s each on 8 vCPUs (AMD EPYC, Intel Xeon).", "r²SCAN+rVV10 relaxation of whole layers from a shifted start, with no symmetry, in the DFT code, 3 runs (4 to 6 atoms): 29 to 58 s each on 8 vCPUs (AMD EPYC, Intel Xeon).", "PBEsol scan of a sheet's lattice constant in the DFT code (3 atoms): 12 s on 8 vCPUs (AMD EPYC).", "PBEsol relaxation of a clean slab (3 atoms): 4 s on 16 vCPUs (AMD EPYC).", "PBEsol relaxation of whole layers, with the search for lower states, in the DFT code, 3 runs (4 to 6 atoms): 20 to 41 s each on 8 vCPUs (AMD EPYC).", "PBEsol relaxation of whole layers from a shifted start, with no symmetry, in the DFT code, 3 runs (4 to 6 atoms): 16 to 22 s each on 8 vCPUs (AMD EPYC).", "rev-vdW-DF2 scan of a sheet's lattice constant in the DFT code (3 atoms): 16 s on 8 vCPUs (AMD EPYC).", "rev-vdW-DF2 relaxation of a clean slab (3 atoms): 4 s on 16 vCPUs (AMD EPYC).", "rev-vdW-DF2 relaxation of whole layers, with the search for lower states, in the DFT code, 3 runs (4 to 6 atoms): 26 to 56 s each on 8 vCPUs (AMD EPYC).", "rev-vdW-DF2 relaxation of whole layers from a shifted start, with no symmetry, in the DFT code, 3 runs (4 to 6 atoms): 13 to 24 s each on 8 vCPUs (AMD EPYC).", "r²SCAN+rVV10 single point of a clean slab, with the search for lower states, in the DFT code (3 atoms): 15 s on 16 vCPUs (AMD EPYC).", "r²SCAN+rVV10 states of a free atom in the DFT code (1 atoms): 35 s on 8 vCPUs (AMD EPYC).", "r²SCAN+rVV10 relaxation of a bulk metal in the DFT code (1 atoms): 9 s on 8 vCPUs (AMD EPYC).", "PBEsol single point of a clean slab, with the search for lower states, in the DFT code (3 atoms): 12 s on 16 vCPUs (AMD EPYC).", "PBEsol states of a free atom in the DFT code (1 atoms): 15 s on 8 vCPUs (AMD EPYC).", "PBEsol relaxation of a bulk metal in the DFT code (1 atoms): 8 s on 8 vCPUs (AMD EPYC).", "rev-vdW-DF2 single point of a clean slab, with the search for lower states, in the DFT code (3 atoms): 10 s on 16 vCPUs (AMD EPYC).", "rev-vdW-DF2 states of a free atom in the DFT code (1 atoms): 26 s on 8 vCPUs (AMD EPYC).", "rev-vdW-DF2 relaxation of a bulk metal in the DFT code (1 atoms): 8 s on 8 vCPUs (AMD EPYC)."]}